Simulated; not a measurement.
{"formula": "NiPd2As2", "space_group": "Ibam", "property": "Bader charges", "method": {"name": "r²SCAN, with Bader's analysis of the density", "program": "our DFT code", "known_error": "In our tests on over 100 crystals, our DFT code's and VASP's mean charges of an element differed by 0.01 e in the median, and by about 0.3 e at most, in perchlorates, where our DFT code's match a calculation with all the electrons."}, "notes": ["A Bader charge is not an oxidation state: in a salt it's usually smaller, and in an alloy it also counts how the atoms share the space.", "Our own script averages the atoms' charges, and gives any maximum of the density on a bond between two like atoms of a non-metal or metalloid to those atoms.", "Electrons between the atoms, as in an electride, count as an atom's unless the density has a maximum there."], "values": {"mean_charges_e": {"Ni": 0.06, "Pd": -0.07, "As": 0.04}, "mean_basin_volumes_Å3": {"Ni": 10.9, "Pd": 16.2, "As": 16.7}}, "structure": {"cell": {"a": 6.042, "b": 10.403, "c": 4.884}, "sites": [["Ni", "4a", 0, 0, 0.25], ["Pd", "8j", 0.1343, 0.3879, 0], ["As", "8j", 0.2231, 0.1432, 0]], "relaxed_in": "r²SCAN", "starting_structure": "a guess, made by putting other elements into another crystal's structure, and relaxing or resizing it with learned potentials"}, "ground_state": {"method": "r²SCAN", "program": "our DFT code", "energy_above_hull_meV_per_atom": 0, "magnetic_order": "none"}, "run_times": {"this_property": ["Our DFT code, r²SCAN single point with Bader charges (10 atoms, 600 k-points): 58 s on 4 vCPUs (AMD EPYC)."]}}